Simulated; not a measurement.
{"subject": "Diffusion of W in place of Ni, with one Ni vacancy, along the (011) twin boundary of NiSi (MnP type)", "series": ["Vacancies, alone or with a guest, diffusing along the (011) twin boundary of NiSi (MnP type), in which the moving element changes", "Diffusion of W in place of Ni, with one Ni vacancy, along grain boundaries of NiSi (MnP type), in which the boundary changes"], "method": "Plane-wave PAW r²SCAN, at a cutoff of 480 eV, with no spin–orbit coupling, zero-point energy, tunnelling or entropy. The periodic cell has 160 sites and one defect, 8.3 Å from its images. Its size is fixed, as are the atoms at its second boundary, 14.4 Å away. The perfect crystal's cell has 96 sites, and meshes that are about as dense. A learned potential proposed the defect's forms and the hops between them, some of several atoms at once, within about 4.5 Å of the boundary. An optimiser of ours then relaxed on r²SCAN's forces the forms that might be lowest, and the forms and saddles of the lowest routes, aiming at 0.03 eV/Å, on 6 k-points and with a Gaussian smearing of 0.25 eV. Those runs had no spin. For some lesser hop it found only a path that stays under the route's top, and no saddle. Hops in which atoms pass from site to site in a ring round the cell, or that take an antisite about half its width from the rest of the defect, were left out. Each relaxed hop was traced from end to end, in steps that move no atom by more than about 1 Å, so a short one may have no points but its ends and its top. No frequencies were calculated. Each energy is a single point on 31 k-points, with a search for lower electronic states, extrapolated from a smearing of 0.15 eV. There the program solves a few k-points and interpolates to the rest, and the search's trials take a coarser mesh. The other methods are such single points on r²SCAN's deciding structures, on 31 k-points, scaled to their own volume of NiSi: PBEsol (360 eV, lengths × 0.9978) and RPBE (360 eV, lengths × 1.0162). Lengths, charges and moments are r²SCAN's. A route is a chain of hops that carries W on without end, at least partly along the named direction, and its migration barrier is its highest point over that defect's lowest form. A guest and its vacancy or extra atom travel together, within about half the cell's width, so routes on which they part are left out. Of the host's atoms only Ni was sent from site to site, so forms and routes with antisites weren't sought, though any that turned up count. They could raise or lower the barrier. Each migration barrier counts from the lowest state in its own cell, so where the boundary binds the mover it can have a higher one than the crystal and still carry more.", "known_errors": "In random cases without a gap, a second search, twice as hard and on another potential, changed the easiest direction's value by 0.03 eV on average (2% of the mean value), and by over 0.1 eV in 4 of 32, and the other direction's by 0.02 eV on average (1% of the mean value), and by over 0.1 eV in 3 of 32. In tests, mostly of metals' grain boundaries, a new search in a cell of about twice the area changed the easiest direction's value by 0.15 eV on average (8% of the mean value), and by over 0.1 eV in 7 of 12, and the other direction's by 0.13 eV on average (6% of the mean value), and by over 0.1 eV in 3 of 11. One ordered boundary or interface at 0 K isn't a real one, which is more disordered and has many routes. ", "lab_check": "Too few measurements could be compared to pass or fail our migration barriers in conducting compounds. The mean error of r²SCAN was 1.56 eV for 3 loosely measured activation energies of guests in films of TiN (205% of their size, with all of ours too high). Such measurements disagree widely, and a film may have open gaps between its grains.", "clean_boundary": {"method": "r²SCAN", "crystal": "MnP type", "disorientation_deg": 62.13, "energy_J_m2": 0.279, "excess_volume_A": 0.04, "work_of_separation_J_m2": 3.16, "roomiest_hole_radius_A": 1.95, "roomiest_hole_radius_in_the_bulk_A": 1.93, "repeat_in_coincidence_cells": 1, "found_by": "A search of 854 trials on interatomic potentials, ranked by the learned PET-MAD, varied the grains' slide, the boundary's number of atoms and its repeat, at the crystal's composition. r²SCAN relaxed the lowest candidates, and this is the lowest of those that ended soundly, or the simplest that ties with it."}, "in_the_perfect_crystal": [{"defect": "W in place of Ni, with one Ni vacancy", "searched": {"PET-MAD": {"starts": 44, "forms": 28, "paths": 78}, "r²SCAN": {"forms": 10, "paths": 2, "further_tops_looked_at": 2}}, "forms": [{"form": "A", "W": {"neighbours_A": {"Si": [2.37, 2.42, 2.45, 2.46, 2.49, 2.52], "Ni": [2.66, 2.74, 2.79]}, "next_atom_beyond_those_A": 3.02, "Voronoi_volume_A3": 13.4, "from_the_nearest_Ni_site_A": 0.24, "Bader_charge_e": 0.11}, "emptiest_Ni_site_before_it_was_emptied": {"neighbours_A": {"Si": [2.26, 2.31, 2.31, 2.36, 2.39, 2.39], "Ni": [2.64, 2.64, 2.69, 2.69]}, "next_atom_beyond_those_A": 3.34, "Voronoi_volume_A3": 11.5}, "nearest_atom_to_that_site_now_A": 2.05, "W_to_that_A": 2.48, "over_the_lowest_form_eV": {"r²SCAN": 0.0}}, {"form": "B", "W": {"neighbours_A": {"Si": [2.36, 2.46, 2.46, 2.47, 2.48, 2.5], "Ni": [2.66, 2.68, 2.7, 2.8]}, "next_atom_beyond_those_A": 3.18, "Voronoi_volume_A3": 12.8, "from_the_nearest_Ni_site_A": 0.19, "Bader_charge_e": 0.17}, "emptiest_Ni_site_before_it_was_emptied": {"neighbours_A": {"Si": [2.26, 2.31, 2.31, 2.36, 2.39, 2.39], "Ni": [2.64, 2.64, 2.69, 2.69]}, "next_atom_beyond_those_A": 3.34, "Voronoi_volume_A3": 11.5}, "nearest_atom_to_that_site_now_A": 2.08, "W_to_that_A": 3.9, "over_the_lowest_form_eV": {"r²SCAN": 0.02}}, {"form": "C", "W": {"neighbours_A": {"Si": [2.37, 2.45, 2.46, 2.46, 2.48, 2.53], "Ni": [2.68, 2.72, 2.72, 2.76]}, "next_atom_beyond_those_A": 3.19, "Voronoi_volume_A3": 12.9, "from_the_nearest_Ni_site_A": 0.13, "Bader_charge_e": 0.15}, "emptiest_Ni_site_before_it_was_emptied": {"neighbours_A": {"Si": [2.26, 2.31, 2.31, 2.36, 2.39, 2.39], "Ni": [2.64, 2.64, 2.69, 2.69]}, "next_atom_beyond_those_A": 3.34, "Voronoi_volume_A3": 11.5}, "nearest_atom_to_that_site_now_A": 2.03, "W_to_that_A": 4.28, "over_the_lowest_form_eV": {"r²SCAN": 0.04}}], "main_hops": [{"hop": 1, "between_forms": ["A", "one that isn't listed"], "atoms_that_move_A": [["Ni", 2.11]], "Ni_at_the_top": {"neighbours_A": {"Si": [2.08, 2.13, 2.18]}, "next_atom_beyond_those_A": 2.43, "Voronoi_volume_A3": 12.6, "Bader_charge_e": -0.78}, "top_over_the_lowest_form_eV": {"r²SCAN": 2.09}}, {"hop": 2, "between_forms": ["A", "A"], "atoms_that_move_A": [["W", 2.27]], "W_at_the_top": {"neighbours_A": {"Si": [2.35, 2.35, 2.58, 2.58, 2.85, 2.85], "Ni": [2.8, 2.8]}, "next_atom_beyond_those_A": 3.1, "Voronoi_volume_A3": 15.3, "Bader_charge_e": 0.21}, "top_over_its_two_ends_eV": {"r²SCAN": [2.2, 2.2]}, "top_over_the_lowest_form_eV": {"r²SCAN": 2.2}}], "lowest_route_in_any_direction": {"hops_in_a_repeat": 6, "repeat_A": 3.35, "highest_hop": 2, "migration_barrier_eV": {"r²SCAN": 2.2, "PBEsol": 2.03, "RPBE": 1.97}}}], "at_the_boundary": [{"defect": "W in place of Ni, with one Ni vacancy", "searched": {"PET-MAD": {"starts": 83, "forms": 158, "paths": 517}, "r²SCAN": {"forms": 31, "paths": 11, "further_tops_looked_at": 31}}, "forms": [{"form": "A", "W": {"height_A": 0.0, "neighbours_A": {"Si": [2.42, 2.42, 2.46, 2.46, 2.56, 2.56], "Ni": [2.74, 2.74, 2.83, 2.83]}, "next_atom_beyond_those_A": 3.38, "Voronoi_volume_A3": 13.7, "from_the_nearest_Ni_site_A": 0.16, "Bader_charge_e": 0.19}, "emptiest_Ni_site_before_it_was_emptied": {"height_A": 0.0, "neighbours_A": {"Si": [2.24, 2.24, 2.31, 2.31, 2.36, 2.36], "Ni": [2.6, 2.64, 2.64]}, "next_atom_beyond_those_A": 3.07, "Voronoi_volume_A3": 11.2}, "nearest_atom_to_that_site_now_A": 1.92, "W_to_that_A": 2.44, "over_the_lowest_form_eV": {"r²SCAN": 0.0}}, {"form": "B", "W": {"height_A": 3.19, "neighbours_A": {"Si": [2.43, 2.43, 2.45, 2.46, 2.5, 2.53], "Ni": [2.69, 2.73, 2.77, 2.88, 2.96]}, "next_atom_beyond_those_A": 3.31, "Voronoi_volume_A3": 13.3, "from_the_nearest_Ni_site_A": 0.74, "Bader_charge_e": 0.22}, "emptiest_Ni_site_before_it_was_emptied": {"height_A": 3.07, "neighbours_A": {"Si": [2.26, 2.29, 2.33, 2.34, 2.38, 2.38], "Ni": [2.62, 2.66, 2.7, 2.73]}, "next_atom_beyond_those_A": 3.32, "Voronoi_volume_A3": 11.5}, "nearest_atom_to_that_site_now_A": 1.35, "W_to_that_A": 3.65, "host_atoms_well_off_their_sites": 1, "over_the_lowest_form_eV": {"r²SCAN": 0.03}}, {"form": "C", "W": {"height_A": 2.56, "neighbours_A": {"Si": [2.35, 2.44, 2.47, 2.49, 2.5, 2.54], "Ni": [2.7, 2.71, 2.77, 2.85, 2.96]}, "next_atom_beyond_those_A": 3.28, "Voronoi_volume_A3": 13.1, "from_the_nearest_Ni_site_A": 0.21, "Bader_charge_e": 0.2}, "emptiest_Ni_site_before_it_was_emptied": {"height_A": 2.69, "neighbours_A": {"Si": [2.22, 2.3, 2.33, 2.36, 2.38, 2.38], "Ni": [2.62, 2.66, 2.73]}, "next_atom_beyond_those_A": 2.91, "Voronoi_volume_A3": 11.6}, "nearest_atom_to_that_site_now_A": 2.03, "W_to_that_A": 3.91, "over_the_lowest_form_eV": {"r²SCAN": 0.07}}, {"form": "D", "W": {"height_A": 0.14, "neighbours_A": {"Si": [2.39, 2.4, 2.45, 2.45, 2.51, 2.52], "Ni": [2.66, 2.69, 2.82, 2.97]}, "next_atom_beyond_those_A": 3.19, "Voronoi_volume_A3": 13.1, "from_the_nearest_Ni_site_A": 0.15, "Bader_charge_e": 0.1}, "emptiest_Ni_site_before_it_was_emptied": {"height_A": 0.0, "neighbours_A": {"Si": [2.24, 2.24, 2.31, 2.31, 2.36, 2.36], "Ni": [2.6, 2.64, 2.64]}, "next_atom_beyond_those_A": 3.07, "Voronoi_volume_A3": 11.2}, "nearest_atom_to_that_site_now_A": 1.99, "W_to_that_A": 2.67, "over_the_lowest_form_eV": {"r²SCAN": 0.51}}, {"form": "E", "W": {"height_A": 0.09, "neighbours_A": {"Si": [2.37, 2.39, 2.4, 2.42, 2.47, 2.51], "Ni": [2.61, 2.85, 2.92]}, "next_atom_beyond_those_A": 3.09, "Voronoi_volume_A3": 13.3, "from_the_nearest_Ni_site_A": 0.34, "Bader_charge_e": 0.02}, "emptiest_Ni_site_before_it_was_emptied": {"height_A": 0.0, "neighbours_A": {"Si": [2.32, 2.32, 2.34, 2.34, 2.52, 2.52], "Ni": [2.6, 2.64, 2.64, 2.91, 2.91]}, "next_atom_beyond_those_A": 3.45, "Voronoi_volume_A3": 12.0}, "nearest_atom_to_that_site_now_A": 2.15, "W_to_that_A": 2.55, "over_the_lowest_form_eV": {"r²SCAN": 0.77}}], "main_hops": [{"hop": 1, "between_forms": ["one that isn't listed", "one that isn't listed"], "atoms_that_move_A": [["Ni", 2.74]], "Ni_at_the_top": {"height_A": 2.46, "neighbours_A": {"Si": [2.12, 2.23, 2.3, 2.37]}, "next_atom_beyond_those_A": 2.7, "Voronoi_volume_A3": 13.6, "Bader_charge_e": -0.45}, "top_over_the_lowest_form_eV": {"r²SCAN": 2.37}}, {"hop": 2, "between_forms": ["one that isn't listed", "E"], "atoms_that_move_A": [["Ni", 3.12]], "Ni_at_the_top": {"height_A": 1.67, "neighbours_A": {"Si": [2.17, 2.2, 2.51, 2.56, 2.6], "Ni": [2.5, 2.53]}, "next_atom_beyond_those_A": 3.02, "Voronoi_volume_A3": 13.6, "Bader_charge_e": -0.3}, "top_over_the_lowest_form_eV": {"r²SCAN": 2.38}}, {"hop": 3, "between_forms": ["one that isn't listed", "D"], "atoms_that_move_A": [["Ni", 2.63]], "Ni_at_the_top": {"height_A": 0.5, "neighbours_A": {"Si": [2.15, 2.23, 2.24, 2.39], "Ni": [2.41, 2.51]}, "next_atom_beyond_those_A": 2.83, "Voronoi_volume_A3": 13.2, "Bader_charge_e": -0.46}, "top_over_the_lowest_form_eV": {"r²SCAN": 2.4}}, {"hop": 4, "between_forms": ["D", "E"], "atoms_that_move_A": [["W", 2.6]], "W_at_the_top": {"height_A": 0.25, "neighbours_A": {"Si": [2.33, 2.4, 2.41, 2.61, 2.67, 2.77]}, "next_atom_beyond_those_A": 3.15, "Voronoi_volume_A3": 16.0, "Bader_charge_e": -0.03}, "top_over_its_two_ends_eV": {"r²SCAN": [1.9, 1.64]}, "top_over_the_lowest_form_eV": {"r²SCAN": 2.42}}], "lowest_route_along_[100]": {"highest_hop": 4, "migration_barrier_eV": {"r²SCAN": 2.42, "PBEsol": 2.39, "RPBE": 2.21}}, "lowest_route_along_[01-1]": {"highest_hop": 4, "migration_barrier_eV": {"r²SCAN": 2.42, "PBEsol": 2.39, "RPBE": 2.21}}}], "result": {"in the perfect crystal": {"migration_barrier_eV": {"r²SCAN": 2.2, "PBEsol": 2.03, "RPBE": 1.97}}, "along [100]": {"migration_barrier_eV": {"r²SCAN": 2.42, "PBEsol": 2.39, "RPBE": 2.21}}, "along [01-1]": {"migration_barrier_eV": {"r²SCAN": 2.42, "PBEsol": 2.39, "RPBE": 2.21}}, "segregation_energy_eV_negative_if_bound": {"r²SCAN": -0.47, "PBEsol": -0.52, "RPBE": -0.44}, "easiest_top_over_the_lowest_state_in_the_perfect_crystal_eV": {"r²SCAN": 1.94, "PBEsol": 1.87, "RPBE": 1.77}, "easiest_direction_less_the_perfect_crystal_eV": {"r²SCAN": 0.22, "PBEsol": 0.36, "RPBE": 0.24}, "agreement": "The methods agree on the sign. In r²SCAN, PBEsol and RPBE the migration barrier is higher along the boundary. They span 0.14 eV, or 39% of the largest.", "with_the_segregation_energy_counted": {"about": "That difference plus the segregation energy is the change in the activation energy of the flux that this defect carries, while it's dilute and in equilibrium with the perfect crystal. A strongly bound one soon fills its sites, and then gains less. Another defect may carry more.", "easiest_direction_less_the_perfect_crystal_eV": {"r²SCAN": -0.26, "PBEsol": -0.16, "RPBE": -0.19}, "agreement": "The methods agree on the sign. In r²SCAN, PBEsol and RPBE that flux has a lower activation energy along the boundary. They span 0.10 eV, or 38% of the largest."}, "log10_rates": {"about": "The common logarithm of (kT/h) exp(−E/kT), per second, with that migration barrier as E. The prefactor is assumed, and entropies and correlation are left out, so it may be off by a few powers of ten. It's for a defect that is already there.", "at_100_C": {"easiest direction": {"r²SCAN": -19.8, "PBEsol": -19.4, "RPBE": -17.0, "spread": 2.8}, "perfect crystal": {"r²SCAN": -16.8, "PBEsol": -14.5, "RPBE": -13.7, "spread": 3.1}}, "at_400_C": {"easiest direction": {"r²SCAN": -5.0, "PBEsol": -4.7, "RPBE": -3.4, "spread": 1.6}, "perfect crystal": {"r²SCAN": -3.3, "PBEsol": -2.1, "RPBE": -1.6, "spread": 1.7}}}}, "structures": {"of": "W in place of Ni, with one Ni vacancy, at the boundary, relaxed in r²SCAN", "cell_A": [[5.111, 6.4961, 0.0], [-5.111, 6.4961, 0.0], [0.0, 0.0, 28.746]], "boundary_at_z_A": 14.37, "symbols": "Si Si Si Si Si Si Si Si Si Si Si Si Si Si Si Si Ni Ni Ni Ni Ni Ni Ni Ni Si Si Si Si Si Si Si Si Si Si Si Si Si Si Si Si Si Si Si Si Si Si Si Si Si Si Si Si Si Si Si Si Si Si Si Si Si Si Si Si Si Si Si Si Si Si Si Si Si Si Si Si Si Si Si Si Si Si Si Si Si Si Si Si Ni Ni Ni Ni Ni Ni Ni Ni Ni Ni Ni Ni Ni Ni Ni Ni Ni Ni Ni Ni Ni Ni Ni Ni Ni Ni Ni Ni Ni Ni Ni Ni Ni Ni Ni Ni Ni Ni Ni Ni Ni Ni Ni Ni Ni Ni Ni Ni Ni Ni Ni Ni Ni Ni Ni Ni Ni Ni Ni Ni Ni Ni Ni Ni Ni Ni Ni Ni Ni Ni W", "lowest_form_A": [[4.71, 0.76, 0.95], [0.4, 4.01, 0.95], [2.26, 5.54, 1.96], [2.85, 2.29, 1.96], [4.82, 2.29, 26.79], [0.29, 5.54, 26.79], [2.96, 0.76, 27.8], [2.15, 4.01, 27.8], [4.71, 7.26, 0.95], [0.4, 10.51, 0.95], [2.26, 12.04, 1.96], [2.85, 8.79, 1.96], [4.82, 8.79, 26.79], [0.29, 12.04, 26.79], [2.96, 7.26, 27.8], [2.15, 10.51, 27.8], [1.28, 5.98, 0.0], [3.83, 2.73, 0.0], [3.83, 5.33, 0.0], [1.28, 2.09, 0.0], [1.28, 12.48, 0.0], [3.83, 9.23, 0.0], [3.83, 11.83, 0.0], [1.28, 8.58, 0.0], [0.35, 5.59, 3.85], [4.77, 2.34, 3.85], [2.93, 4.0, 4.8], [2.2, 0.75, 4.8], [4.77, 4.06, 6.71], [0.38, 0.8, 6.72], [2.94, 5.69, 7.68], [2.21, 2.43, 7.69], [4.78, 5.74, 9.6], [0.39, 2.5, 9.61], [2.21, 4.13, 10.53], [2.93, 0.88, 10.56], [0.32, 4.13, 12.74], [4.87, 0.95, 12.39], [2.15, 5.62, 13.48], [3.07, 2.58, 13.33], [0.4, 5.62, 15.26], [4.73, 2.48, 15.32], [2.89, 0.97, 16.33], [2.24, 4.13, 16.0], [4.74, 0.9, 18.2], [0.34, 4.13, 18.21], [2.16, 2.5, 19.13], [2.88, 5.73, 19.11], [0.35, 2.44, 21.05], [4.72, 5.69, 21.06], [2.17, 0.8, 22.03], [2.9, 4.06, 22.03], [0.36, 0.75, 23.95], [4.73, 3.99, 23.95], [2.89, 2.34, 24.9], [2.2, 5.59, 24.9], [0.35, 12.09, 3.85], [4.77, 8.84, 3.85], [2.94, 10.49, 4.8], [2.2, 7.24, 4.8], [4.76, 10.55, 6.72], [0.38, 7.31, 6.71], [2.95, 12.19, 7.69], [2.22, 8.94, 7.67], [4.79, 12.22, 9.64], [0.42, 9.01, 9.56], [2.25, 10.68, 10.55], [2.93, 7.39, 10.55], [0.32, 10.68, 12.39], [4.78, 7.47, 12.42], [2.16, 12.21, 13.46], [2.93, 8.97, 13.43], [0.4, 12.21, 15.29], [4.6, 9.07, 15.42], [2.8, 7.45, 16.36], [2.23, 10.68, 16.36], [4.74, 7.38, 18.19], [0.3, 10.68, 18.2], [2.14, 9.01, 19.19], [2.89, 12.24, 19.14], [0.34, 8.94, 21.07], [4.73, 12.18, 21.07], [2.18, 7.31, 22.04], [2.9, 10.56, 22.04], [0.36, 7.24, 23.95], [4.73, 10.49, 23.95], [2.9, 8.84, 24.9], [2.2, 12.09, 24.9], [1.22, 0.96, 2.69], [3.9, 4.21, 2.69], [3.8, 0.42, 3.07], [1.32, 3.66, 3.08], [3.88, 5.94, 5.6], [1.25, 2.69, 5.6], [3.81, 2.11, 5.94], [1.33, 5.36, 5.94], [1.26, 4.39, 8.45], [3.89, 1.13, 8.49], [1.34, 0.55, 8.8], [3.82, 3.8, 8.79], [1.28, 6.06, 11.32], [3.92, 2.82, 11.24], [3.78, 5.51, 11.69], [1.34, 2.31, 11.72], [3.9, 0.53, 14.35], [3.91, 4.41, 14.34], [3.82, 5.49, 17.0], [1.21, 2.32, 17.02], [1.27, 6.07, 17.43], [3.77, 2.84, 17.42], [1.22, 0.55, 19.94], [3.84, 3.8, 19.94], [1.3, 4.39, 20.3], [3.77, 1.14, 20.28], [3.86, 2.11, 22.81], [1.23, 5.36, 22.81], [3.78, 5.94, 23.15], [1.3, 2.69, 23.14], [3.87, 0.42, 25.67], [1.24, 3.66, 25.67], [1.33, 0.96, 26.05], [3.77, 4.21, 26.06], [1.22, 7.46, 2.69], [3.9, 10.71, 2.69], [3.8, 6.91, 3.07], [1.32, 10.16, 3.07], [3.88, 12.44, 5.6], [1.25, 9.19, 5.59], [3.81, 8.6, 5.94], [1.34, 11.85, 5.93], [1.27, 10.89, 8.45], [3.9, 7.63, 8.47], [1.33, 7.05, 8.78], [3.82, 10.3, 8.8], [1.26, 12.6, 11.36], [3.9, 9.34, 11.33], [3.84, 11.99, 11.75], [1.37, 8.78, 11.65], [3.76, 7.02, 14.4], [1.28, 10.24, 14.37], [1.28, 7.62, 14.37], [3.76, 10.9, 14.41], [3.88, 12.01, 17.06], [1.18, 8.78, 17.1], [1.3, 12.6, 17.39], [3.75, 9.32, 17.51], [1.22, 7.05, 19.97], [3.85, 10.3, 19.96], [1.29, 10.89, 20.29], [3.77, 7.63, 20.26], [3.86, 8.61, 22.8], [1.22, 11.85, 22.82], [3.78, 12.44, 23.15], [1.3, 9.19, 23.16], [3.87, 6.91, 25.68], [1.24, 10.16, 25.67], [1.33, 7.46, 26.05], [3.77, 10.71, 26.06], [1.28, 1.32, 14.37]], "top_of_the_easiest_route_A": [[4.71, 0.76, 0.95], [0.4, 4.01, 0.95], [2.26, 5.54, 1.96], [2.85, 2.29, 1.96], [4.82, 2.29, 26.79], [0.29, 5.54, 26.79], [2.96, 0.76, 27.8], [2.15, 4.01, 27.8], [4.71, 7.26, 0.95], [0.4, 10.51, 0.95], [2.26, 12.04, 1.96], [2.85, 8.79, 1.96], [4.82, 8.79, 26.79], [0.29, 12.04, 26.79], [2.96, 7.26, 27.8], [2.15, 10.51, 27.8], [1.28, 5.98, 0.0], [3.83, 2.73, 0.0], [3.83, 5.33, 0.0], [1.28, 2.09, 0.0], [1.28, 12.48, 0.0], [3.83, 9.23, 0.0], [3.83, 11.83, 0.0], [1.28, 8.58, 0.0], [0.33, 5.59, 3.83], [4.76, 2.34, 3.84], [2.91, 3.97, 4.78], [2.16, 0.72, 4.79], [4.72, 4.03, 6.7], [0.32, 0.79, 6.7], [2.89, 5.65, 7.65], [2.16, 2.39, 7.65], [4.68, 5.71, 9.57], [0.33, 2.47, 9.52], [2.12, 4.12, 10.5], [2.88, 0.81, 10.5], [0.23, 4.1, 12.46], [4.57, 0.85, 12.68], [2.08, 5.69, 13.46], [2.9, 2.74, 13.26], [0.3, 5.77, 15.35], [4.61, 2.41, 15.3], [3.11, 1.01, 16.89], [2.29, 4.25, 16.35], [4.94, 0.99, 18.34], [0.4, 4.13, 18.22], [2.24, 2.55, 19.2], [2.99, 5.76, 19.15], [0.38, 2.48, 21.07], [4.79, 5.72, 21.09], [2.2, 0.83, 22.05], [2.95, 4.08, 22.06], [0.39, 0.76, 23.97], [4.76, 4.0, 23.96], [2.91, 2.35, 24.9], [2.22, 5.6, 24.91], [0.33, 12.08, 3.84], [4.75, 8.83, 3.84], [2.9, 10.47, 4.78], [2.17, 7.22, 4.78], [4.71, 10.53, 6.69], [0.34, 7.27, 6.68], [2.88, 12.14, 7.66], [2.15, 8.9, 7.66], [4.73, 12.2, 9.52], [0.32, 8.93, 9.6], [2.14, 10.52, 10.54], [2.79, 7.33, 10.55], [0.18, 10.6, 12.45], [4.74, 7.37, 12.32], [2.21, 11.85, 13.24], [2.95, 8.91, 13.41], [0.48, 12.35, 15.14], [4.83, 8.78, 15.3], [2.85, 7.44, 16.29], [2.26, 10.71, 16.31], [4.8, 7.41, 18.18], [0.44, 10.74, 18.22], [2.22, 9.02, 19.13], [2.93, 12.28, 19.18], [0.41, 8.96, 21.1], [4.78, 12.2, 21.08], [2.24, 7.32, 22.07], [2.95, 10.56, 22.04], [0.39, 7.25, 23.96], [4.76, 10.51, 23.96], [2.92, 8.85, 24.91], [2.22, 12.09, 24.91], [1.21, 0.96, 2.68], [3.89, 4.21, 2.68], [3.78, 0.41, 3.07], [1.31, 3.66, 3.07], [3.85, 5.92, 5.58], [1.22, 2.67, 5.58], [3.77, 2.08, 5.91], [1.29, 5.33, 5.9], [1.2, 4.34, 8.4], [3.84, 1.1, 8.41], [1.27, 0.51, 8.77], [3.76, 3.76, 8.76], [1.13, 6.01, 11.38], [3.8, 2.77, 11.23], [3.69, 5.46, 11.66], [1.29, 2.2, 11.59], [1.25, 3.71, 14.44], [3.85, 4.47, 14.41], [3.95, 5.55, 17.03], [1.29, 2.3, 17.05], [1.36, 6.09, 17.46], [3.88, 2.96, 17.54], [1.27, 0.6, 19.95], [3.93, 3.84, 20.0], [1.36, 4.42, 20.31], [3.84, 1.16, 20.36], [3.9, 2.12, 22.83], [1.27, 5.37, 22.83], [3.82, 5.96, 23.17], [1.33, 2.71, 23.16], [3.88, 0.42, 25.68], [1.25, 3.67, 25.68], [1.34, 0.97, 26.07], [3.78, 4.21, 26.06], [1.21, 7.46, 2.68], [3.89, 10.7, 2.68], [3.79, 6.91, 3.07], [1.31, 10.16, 3.07], [3.84, 12.42, 5.58], [1.22, 9.17, 5.58], [3.76, 8.58, 5.92], [1.29, 11.83, 5.92], [1.19, 10.84, 8.46], [3.81, 7.6, 8.45], [1.28, 7.01, 8.77], [3.75, 10.26, 8.77], [1.19, 12.48, 11.27], [3.84, 9.25, 11.26], [3.75, 11.9, 11.56], [1.19, 8.67, 11.77], [3.78, 7.0, 14.32], [1.24, 10.1, 14.38], [1.23, 7.6, 14.37], [3.81, 10.81, 14.54], [3.94, 11.96, 17.12], [1.24, 8.81, 17.0], [1.36, 12.63, 17.31], [3.83, 9.32, 17.39], [1.32, 7.06, 20.0], [3.9, 10.33, 19.94], [1.36, 10.9, 20.31], [3.84, 7.66, 20.27], [3.9, 8.62, 22.83], [1.26, 11.87, 22.83], [3.82, 12.46, 23.15], [1.35, 9.2, 23.18], [3.88, 6.92, 25.68], [1.25, 10.16, 25.68], [1.34, 7.46, 26.06], [3.78, 10.71, 26.06], [2.61, 0.77, 14.63]]}, "run_times": ["search for forms and paths on the learned potential PET-MAD (159 atoms): 7,895 s on 16 vCPUs (AMD EPYC).", "r²SCAN relaxations of forms, paths and saddles in the DFT code, 15 runs (159 atoms): 23 to 239 s each on one H100.", "force constants on the learned potential PET-MAD, from which DFT's optimiser starts, 13 runs (159 atoms): 62 to 222 s each on 8 vCPUs (AMD EPYC, Intel Xeon).", "search for forms and paths on the learned potential PET-MAD, 13 runs (95 to 159 atoms): 2 to 729 s each on 8 vCPUs (AMD EPYC, Intel Xeon).", "r²SCAN single point, with a search for lower electronic states, in the DFT code, 9 runs (159 atoms): 44 to 57 s each on one H100.", "PBEsol stresses of the perfect crystal, for its lattice, in the DFT code (8 atoms): 54 s on 16 vCPUs (AMD EPYC).", "PBEsol single point, with a search for lower electronic states, in the DFT code, 4 runs (159 atoms): 21 to 26 s each on one H100.", "RPBE stresses of the perfect crystal, for its lattice, in the DFT code (8 atoms): 49 s on 16 vCPUs (AMD EPYC).", "RPBE single point, with a search for lower electronic states, in the DFT code, 5 runs (159 to 160 atoms): 20 to 26 s each on one H100.", "r²SCAN single point, with a search for lower electronic states, in the DFT code (160 atoms): 42 s on one H200.", "PBEsol single point, with a search for lower electronic states, in the DFT code (160 atoms): 29 s on one H200.", "r²SCAN relaxations of forms, paths and saddles in the DFT code, 8 runs (95 atoms): 202 to 591 s each on 8 vCPUs (AMD EPYC 9755).", "r²SCAN single point, with a search for lower electronic states, in the DFT code, 6 runs (95 to 96 atoms): 413 to 662 s each on 8 vCPUs (AMD EPYC, AMD EPYC 9755).", "PBEsol single point, with a search for lower electronic states, in the DFT code, 4 runs (95 to 96 atoms): 172 to 274 s each on 8 vCPUs (AMD EPYC, AMD EPYC 9755).", "RPBE single point, with a search for lower electronic states, in the DFT code, 4 runs (95 to 96 atoms): 156 to 238 s each on 8 vCPUs (AMD EPYC, AMD EPYC 9755)."]}